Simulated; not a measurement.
{"title": "Electromigration barriers: the Sc antisite with a vacancy in ScSi", "crystal": {"formula": "ScSi", "structure": "CrB type", "space group": "Cmcm (63)", "r²SCAN conventional cell's edges in Å, and its angles": [3.992, 9.892, 3.663, 90.0, 90.0, 90.0]}, "method": "Plane-wave PAW DFT in our DFT code, in a periodic cell of 96 sites, at the perfect crystal's lattice at 0 K, with no spin–orbit coupling or zero-point energy. The learned potential PET-MAD proposed the starting structures, and gives none of the values. Structures and vibrations are r²SCAN's, without spin, with 0.25 eV of Gaussian smearing and k-points about 0.25 Å⁻¹ apart. Energies are single points on an interpolated mesh that is three times as fine, extrapolated from 0.15 eV of smearing to none, each with a search for lower electronic and magnetic states at 0.39 Å⁻¹. PBEsol and RPBE take those structures, scaled to their own volumes of the crystal. The smooth cutoff's middle is 360 eV in r²SCAN and 360 eV in the others. Each energy is corrected to zero pressure, by r²SCAN's stress and bulk modulus. The vibrations of the saddle of hop 2, the saddle of hop 5 and the saddle of hop 11 were run separately, in 25 minutes on an H100, and aren't among its listed runs.", "lab_check": "This method missed its lab check. The main method differed from the measured values of 12 energies of vacancies' formation and migration by 12% on average; 5 elements' activation energies of self-diffusion by 3% on average; 5 elements' diffusion coefficients at high temperatures by a factor of 6.9 on average (all too low); 7 tracers' activation energies in compounds by 27% on average (5 too high); and 4 tracers' diffusion coefficients in compounds by a factor of 110 on average (all too low). Those are in Al, Co, Cu, Mo, MoSi2, Ni2Si, Ni3Al, NiAl, TiAl and W, and we found no firm value for Ru, Rh or Ir. Only the compounds' tracers were outside our limits. Compounds were taken as exactly stoichiometric, though a slight excess of one element can move their energies by more than these misses.", "our_tests": "In r²SCAN, in five or six crystals of high symmetry, cells of over twice the size moved 24 single defects' formation energies by 2% on average (0.13 eV at most), and 10 vacancies' barriers by 2% (0.08 eV). One of those cells' 9 searches for an interstitial missed its lowest form, by 0.2 eV. Denser k-points moved such energies by under 1% on average, and prefactors by up to threefold. A second search, on another potential, repeated 20 of 20 defects' barriers, and VASP's single points differed on 13 by under 1% on average (0.04 eV at most). A search can still miss a lower form or route. ", "about": "As this defect travels it carries 1 Sc atom with it and 2 Si atoms the other way. A migration barrier is the highest saddle of the lowest route found on which the defect advances without end, over the lowest form that has the same atoms, which needn't lie on that route. How much it carries depends on its number too, so the activation energy adds its formation energy, with atoms taken from or given to the bulk. That is an effective energy at 300 °C, with the chemical potentials that the bulk's single defects set at the exact composition. Rates are from classical harmonic transition-state theory, with the forms in equilibrium with each other, and are poor for barriers under about 0.15 eV. All methods use r²SCAN's vibrations of all the free atoms, in which any mode under 1.0 THz counts as that, but for a saddle's unstable one. Diffusion is that of a walk on the listed hops. A hop with no prefactor of its own takes that of r²SCAN's limiting one, and a form with no vibrations of its own takes the entropy of r²SCAN's lowest. The walk's count of parallel paths can be threefold off. The temperatures stand for a working chip, an accelerated test and the hottest step in making its wiring, at zero pressure. The current's force isn't calculated here. Lengths are in Å, volumes in Å³, charges in e and moments in μB. Bader charges are rough, and are left out where the program found their basins unstable.", "search": {"about": "The potential tried hops of near atoms of either element into an empty site, and of two in a chain where one alone fell back. The defect had to stay within about 5 Å across, with at most three further misplaced atoms or empty sites. It sought no saddle over 7 eV. r²SCAN screened the likely hops by single points, and refined the lowest routes by climbing-image elastic bands.", "on the potential": {"forms": 66, "elastic bands": 188}, "in r²SCAN": {"single points": 27, "relaxations": 10, "elastic bands": 13}}, "effective formation energy of its lowest form, eV": {"r²SCAN": 5.02, "PBEsol": 5.19, "RPBE": 4.7, "spread": "0.48 eV, or 10% of their mean size"}, "binding energy of form 1 against its parts far apart (Si vacancy and Sc on Si's site), in eV, positive if bound": {"r²SCAN": 1.28, "PBEsol": 1.26, "RPBE": 1.15}, "supercell": [[-7.9832, 9.8915, 0.0], [7.9832, 9.8915, 0.0], [7.9832, 0.0, -10.9901]], "perfect crystal, in r²SCAN": {"Si": {"mean Bader charge": -1.47, "mean Bader volume": 24.4}, "Sc": {"mean Bader charge": 1.47, "mean Bader volume": 11.7}}, "forms, with energies over each method's lowest": [{"form": 1, "energy, eV": {"r²SCAN": 0.0, "PBEsol": 0.0, "RPBE": 0.0}, "in r²SCAN": {"parts": [{"part": "Si vacancy", "neighbours": {"Sc": "1 at 1.22, 2 at 2.71, 1 at 2.74, 2 at 2.97, 2 at 3.16", "Si": "1 at 2.34"}, "neighbours in the perfect cell": {"Si": "2 at 2.43", "Sc": "5 at 2.77, 2 at 2.95"}, "neighbours' mean Bader charges": {"Sc": 1.16, "Si": -2.02}}, {"part": "Sc on Si's site", "neighbours": {"Si": "2 at 2.75", "Sc": "4 at 2.82"}, "Bader charge": -0.16, "Bader volume": 25.5}], "the parts' distances from each other, from an antisite's lattice site": [2.43], "other atoms far off any site, with that distance": [["Sc", 1.21]], "structure": {"elements, in order": "Si46Sc49", "positions": [[5.9873, 10.6756, -8.3134], [5.9873, 9.1012, -10.1925], [7.9699, 15.6249, -8.2452], [7.9726, 14.015, -10.0874], [7.9855, 5.7372, -8.2455], [7.9881, 4.1265, -10.0621], [2.0416, 10.6959, -4.6134], [1.9947, 9.0868, -6.4148], [2.03, 10.6696, -0.8994], [2.0302, 9.1134, -2.7641], [9.978, 10.696, -8.2388], [10.0247, 9.087, -10.0403], [4.0021, 15.6594, -4.5659], [4.0048, 14.0495, -6.4083], [3.974, 15.5808, -0.9065], [3.995, 14.0389, -2.7554], [3.9892, 5.7372, -8.2455], [3.9866, 4.1264, -10.062], [1.9966, 10.6961, -8.2387], [1.9499, 9.0871, -10.0402], [3.9866, 5.765, -4.5913], [3.9892, 4.1542, -6.4079], [3.995, 5.7441, -0.9079], [3.974, 4.2021, -2.7567], [4.0049, 15.625, -8.2452], [4.0021, 14.0151, -10.0874], [5.9874, 10.6948, -4.5905], [5.9874, 9.0948, -6.4289], [5.9874, 10.6781, -0.9119], [5.9874, 9.1048, -2.7516], [5.9874, 0.7966, -8.2246], [13.9706, 9.0882, -10.0631], [-0.0106, 5.768, -4.5659], [7.9699, 14.0495, -6.4083], [0.0175, 5.6894, -0.9065], [-0.0035, 4.1474, -2.7554], [0.0049, 15.6565, -4.5912], [7.9855, 4.1542, -6.4078], [-0.0034, 15.6356, -0.9079], [0.0175, 14.0935, -2.7568], [9.9332, 10.6959, -4.6134], [9.9799, 9.0868, -6.4149], [-6.0217, 10.6696, -0.8993], [1.9615, 19.0049, -2.7641], [-1.9959, 10.6818, -4.4612], [-1.9959, 9.1073, -6.3399], [-1.9959, 13.4245, -0.9687], [-1.9959, 6.3583, -2.6947], [5.9874, 13.4512, -8.2536], [5.9874, 6.3214, -10.1034], [-0.0261, 8.5151, -8.207], [7.9686, 11.2225, -10.1374], [7.9684, 8.5077, -8.263], [7.9653, 1.3655, -10.0544], [2.0111, 13.48, -4.5916], [1.9846, 6.3252, -6.4157], [2.0029, 13.4474, -0.9171], [2.0029, 6.3355, -2.7462], [9.9679, 13.4577, -8.2377], [9.9943, 6.303, -10.0618], [4.0059, 18.4518, -4.5163], [4.0175, 11.2679, -6.4465], [-4.1746, 8.399, -0.851], [4.0019, 11.271, -2.7488], [4.0063, 8.5077, -8.263], [11.9926, 11.2569, -10.0543], [2.0068, 13.4577, -8.2377], [9.9637, 16.1944, -10.0618], [4.0093, 8.5259, -4.5992], [4.0063, 1.3837, -6.3906], [4.0019, 8.5119, -0.9146], [-4.1745, 11.3839, -2.8125], [12.0008, 8.5151, -8.207], [4.006, 11.2225, -10.1373], [5.9874, 13.4753, -4.5728], [5.9874, 6.3238, -6.4113], [-1.9959, 3.5647, -0.9145], [5.9874, 6.3267, -2.7488], [5.9874, 3.5676, -8.242], [5.9874, 16.1992, -10.0806], [-0.0145, 8.5604, -4.5161], [7.9572, 11.2679, -6.4465], [0.1827, 8.3992, -0.8515], [7.9729, 11.271, -2.7489], [7.9654, 8.5259, -4.5991], [-0.0148, 11.2752, -6.3905], [-0.0104, 18.4034, -0.9147], [0.1828, 11.3838, -2.8123], [1.9804, 3.5886, -4.5916], [2.0068, 16.2167, -6.4157], [1.9886, 3.556, -0.9171], [1.9886, 16.227, -2.7461], [5.9873, 3.5702, -4.5499], [5.9874, 16.2233, -6.3997], [-1.996, 9.8917, -1.8317]]}}}, {"form": 2, "energy, eV": {"r²SCAN": 1.1, "PBEsol": 1.1, "RPBE": 0.99}, "in r²SCAN": {"parts": ["Si vacancy", "Sc on Si's site"], "the parts' distances from each other, from an antisite's lattice site": [4.31]}}, {"form": 3, "energy, eV": {"r²SCAN": 1.11, "PBEsol": 1.12, "RPBE": 1.02}, "in r²SCAN": {"parts": ["Si vacancy", "Sc on Si's site"], "the parts' distances from each other, from an antisite's lattice site": [5.42]}}, {"form": 4, "energy, eV": {"r²SCAN": 1.18, "PBEsol": 1.18, "RPBE": 1.06}, "in r²SCAN": {"parts": ["Si vacancy", "Sc on Si's site"], "the parts' distances from each other, from an antisite's lattice site": [4.67]}}, {"form": 5, "energy, eV": {"r²SCAN": 1.2, "PBEsol": 1.18, "RPBE": 1.07}, "in r²SCAN": {"parts": ["Si vacancy", "Sc on Si's site"], "the parts' distances from each other, from an antisite's lattice site": [5.33]}}, {"form": 6, "energy, eV": {"r²SCAN": 1.24, "PBEsol": 1.22, "RPBE": 1.11}, "in r²SCAN": {"parts": ["Si vacancy", "Sc on Si's site"], "the parts' distances from each other, from an antisite's lattice site": [5.33]}}, {"form": 7, "energy, eV": {"r²SCAN": 1.27, "PBEsol": 1.28, "RPBE": 1.14}, "in r²SCAN": {"parts": ["Si vacancy", "Sc on Si's site"], "the parts' distances from each other, from an antisite's lattice site": [3.99]}}, {"form": 8, "energy, eV": {"r²SCAN": 3.38, "PBEsol": 3.33, "RPBE": 3.14}, "in r²SCAN": {"parts": ["Si vacancy", "Si vacancy", {"part": "Sc on Si's site", "moment": 0.2}, {"part": "Si interstitial", "neighbours": {"Si": "1 at 2.32", "Sc": "1 at 2.48, 1 at 2.50, 1 at 2.54, 1 at 2.80, 1 at 2.82, 1 at 3.02"}}], "dumbbell": "Si and Sc share Sc's site, 2.48 Å apart.", "the parts' distances from each other, from an antisite's lattice site": [4.31, 2.43, 2.2, 5.33, 2.96, 3.42], "other atoms far off any site, with that distance": [["Sc", 1.52], ["Sc", 1.19]]}}], "hops, with energies likewise": [{"hop": 1, "from form": 3, "to form": 3, "moves": ["Sc goes 2.04 Å, from Si's site to Sc's site", "Sc goes 2.04 Å, from Sc's site to Si's site"], "saddle, eV": {"r²SCAN": 1.27, "PBEsol": 1.16, "RPBE": 1.15}}, {"hop": 2, "from form": 2, "to form": 2, "moves": ["Sc goes 2.64 Å along about ⟨101⟩, from Sc's site to Si's site", "Sc goes 2.53 Å along about ⟨010⟩, from Si's site to Sc's site"], "saddle, eV": {"r²SCAN": 1.85, "PBEsol": 1.76, "RPBE": 1.71}, "r²SCAN Vineyard prefactor from form 1, THz": 24.0}, {"hop": 3, "from form": 3, "to form": 4, "moves": ["Si goes 2.41 Å, from Si's site to Si's site"], "saddle, eV": {"r²SCAN": 1.93, "PBEsol": 1.81, "RPBE": 1.72}}, {"hop": 4, "from form": 5, "to form": 2, "moves": ["Si goes 2.43 Å, from Si's site to Si's site"], "saddle, eV": {"r²SCAN": 1.95, "PBEsol": 1.85, "RPBE": 1.74}, "r²SCAN Vineyard prefactor from form 1, THz": 25.0}, {"hop": 5, "from form": 7, "to form": 4, "moves": ["Si goes 2.42 Å, from Si's site to Si's site"], "saddle, eV": {"r²SCAN": 2.08, "PBEsol": 1.95, "RPBE": 1.85}, "r²SCAN Vineyard prefactor from form 1, THz": 21.0}, {"hop": 6, "from form": 6, "to form": 5, "moves": ["Sc goes 2.77 Å along about ⟨210⟩, from Si's site to Sc's site", "Sc goes 2.52 Å along about ⟨010⟩, from Sc's site to Si's site"], "saddle, eV": {"r²SCAN": 2.59, "PBEsol": 2.47, "RPBE": 2.4}}, {"hop": 7, "from form": 4, "to form": 4, "moves": ["Sc goes 2.94 Å along about ⟨2-10⟩, from Si's site to Sc's site", "Sc goes 2.63 Å, from Sc's site to Si's site"], "saddle, eV": {"r²SCAN": 2.64, "PBEsol": 2.62, "RPBE": 2.47}}, {"hop": 8, "from form": 4, "to form": 1, "moves": ["Si goes 3.95 Å along about ⟨100⟩, from Si's site to Si's site", "Sc goes 1.36 Å, from Si's site to off the sites"], "saddle, eV": {"r²SCAN": 3.31, "PBEsol": 3.36, "RPBE": 3.02}, "r²SCAN Vineyard prefactor from form 1, THz": 8.1}, {"hop": 9, "from form": 8, "to form": 6, "moves": ["Si goes 2.19 Å, from off the sites to Si's site", "Sc goes 1.56 Å, from off the sites to Sc's site", "Sc goes 1.37 Å along about ⟨012⟩, from off the sites to Si's site"], "saddle, eV": {"r²SCAN": 3.52, "PBEsol": 3.47, "RPBE": 3.2}}, {"hop": 10, "from form": 8, "to form": 1, "moves": ["Si goes 3.02 Å, from off the sites to Si's site", "Sc goes 1.41 Å, from off the sites to Sc's site"], "saddle, eV": {"r²SCAN": 3.78, "PBEsol": 3.68, "RPBE": 3.45}, "r²SCAN Vineyard prefactor from form 1, THz": 39.0}, {"hop": 11, "from form": 2, "to form": 7, "moves": ["Si goes 4.3 Å, from Si's site to Si's site"], "saddle, eV": {"r²SCAN": 3.83, "PBEsol": 3.97, "RPBE": 3.5}, "r²SCAN Vineyard prefactor from form 1, THz": 5.1}], "directions": {"along a": {"the hops in one period of r²SCAN's route, each in some orientation and sense": [8, 8, 7], "limiting hop": {"r²SCAN": 8, "PBEsol": 8, "RPBE": 8}, "migration barrier, eV": {"r²SCAN": 3.31, "PBEsol": 3.36, "RPBE": 3.02, "spread": "0.33 eV, or 10% of their mean size"}, "activation energy, with its formation, eV": {"r²SCAN": 8.32, "PBEsol": 8.55, "RPBE": 7.73, "spread": "0.82 eV, or 10% of their mean size"}, "r²SCAN migration volume": 16.3, "rates": {"r²SCAN unstable mode, i THz": 2.6, "r²SCAN Vineyard prefactor from form 1, in the fixed cell, THz": 8.1, "prefactor with thermal expansion, as used, THz": 460.0, "log10 of the passages over one such saddle each way, per second, over the number of defects in the lowest form": {"100 °C": {"r²SCAN": -30.0, "PBEsol": -30.7, "RPBE": -26.2, "spread": 4.5}, "300 °C": {"r²SCAN": -14.4, "PBEsol": -14.9, "RPBE": -11.9, "spread": 3.0}, "400 °C": {"r²SCAN": -10.1, "PBEsol": -10.5, "RPBE": -8.0, "spread": 2.5}}}, "log10 of the defect's own diffusion coefficient at 300 °C, in cm²/s": {"r²SCAN": -29.2, "PBEsol": -29.7, "RPBE": -26.7}, "limiting saddle, in r²SCAN": {"moving atoms": [{"element": "Si", "off the straight line": 0.78, "neighbours": {"Sc": "1 at 2.41, 1 at 2.42, 1 at 2.60, 1 at 2.65, 2 at 2.90"}, "Bader charge": -1.78, "Bader volume": 28.5}, {"element": "Sc", "off the straight line": 0.04, "neighbours": {"Si": "1 at 2.60, 1 at 2.75, 1 at 2.81", "Sc": "1 at 2.77, 1 at 2.82, 1 at 2.87, 1 at 3.08"}, "Bader charge": 0.43, "Bader volume": 20.2, "moment": 0.2}], "structure": {"elements, in order": "Si46Sc49", "positions": [[-0.3033, 8.3065, -2.7051], [5.9882, 10.719, -8.2814], [5.9636, 9.1595, -10.1176], [7.9694, 15.6576, -8.255], [7.9762, 14.0444, -10.0792], [7.9827, 5.7726, -8.2268], [7.9784, 4.1214, -10.0406], [2.0921, 10.6498, -4.7042], [2.0984, 9.1441, -6.5645], [2.052, 10.6107, -0.8303], [10.0079, 10.7553, -8.1324], [10.1118, 9.1648, -9.9079], [3.9986, 15.6705, -4.5661], [4.0039, 14.0802, -6.4118], [3.9728, 15.599, -0.8992], [3.9876, 14.0331, -2.7471], [3.9886, 5.7587, -8.2346], [3.9833, 4.1584, -10.0501], [2.0263, 10.7595, -8.3349], [1.9592, 9.112, -10.0782], [3.9418, 5.8021, -4.5679], [3.9858, 4.1856, -6.3831], [3.9517, 5.7826, -0.9169], [3.9445, 4.2299, -2.7514], [4.0062, 15.6497, -8.2399], [3.9911, 14.051, -10.0945], [5.962, 10.7071, -4.5788], [5.9749, 9.1164, -6.4159], [5.958, 10.6938, -0.9137], [5.9081, 9.1095, -2.7453], [5.982, 0.8495, -8.2417], [13.9591, 9.1139, -10.0594], [-0.0259, 5.7465, -4.6276], [7.9679, 14.0381, -6.4245], [-0.0081, 5.6946, -0.8488], [-0.0171, 4.1991, -2.7486], [0.0038, 15.6421, -4.5601], [7.9833, 4.1772, -6.3988], [-0.0054, 15.6148, -0.9275], [0.023, 14.0136, -2.7527], [9.9223, 10.7057, -4.586], [10.0018, 9.1019, -6.3657], [-6.0303, 10.6806, -0.9226], [1.9425, 19.0141, -2.7602], [-1.9718, 10.7085, -4.463], [-2.0362, 9.1763, -6.3993], [-2.0064, 13.4548, -0.9555], [-2.0201, 6.2919, -2.706], [5.9819, 13.4812, -8.2619], [5.9682, 6.3218, -10.0547], [-0.0177, 8.5544, -8.2632], [8.0191, 11.2602, -10.0471], [7.987, 8.5442, -8.1766], [7.9569, 1.3737, -10.0802], [2.0099, 13.4607, -4.5913], [1.9945, 6.3395, -6.4347], [1.997, 13.426, -0.903], [1.8944, 6.4183, -2.7364], [9.977, 13.4953, -8.2209], [10.0092, 6.3071, -10.0259], [4.049, 18.476, -4.4713], [4.0224, 11.3121, -6.4802], [-4.1629, 8.4289, -0.8767], [3.9433, 11.2614, -2.7457], [4.0323, 8.5314, -8.2971], [11.986, 11.3029, -10.0233], [2.0098, 13.4958, -8.2487], [9.9648, 16.2171, -10.08], [3.9761, 8.5521, -4.6512], [4.0158, 1.4223, -6.3413], [3.978, 8.5358, -0.8411], [-4.1881, 11.3933, -2.8213], [12.0181, 8.5392, -8.175], [4.0191, 11.2647, -10.173], [5.979, 13.4753, -4.5892], [5.9794, 6.3391, -6.3747], [-2.0049, 3.5713, -0.8902], [5.9651, 6.333, -2.743], [5.9794, 3.6015, -8.2289], [5.9791, 16.2201, -10.1008], [0.0883, 8.4907, -5.0714], [7.9481, 11.2747, -6.4119], [0.1931, 8.3471, -0.3391], [7.9496, 11.2944, -2.7443], [7.9417, 8.5326, -4.5747], [0.0267, 11.3136, -6.4431], [-0.0354, 18.4094, -0.9279], [0.339, 11.1381, -2.8481], [1.9641, 3.6048, -4.5834], [2.0034, 16.2322, -6.3885], [1.9701, 3.5797, -0.9128], [1.9929, 16.2238, -2.7414], [5.9895, 3.5671, -4.5308], [5.9766, 16.2356, -6.4284], [-1.9548, 10.0577, -1.7273]]}}}, "along b": {"the hops in one period of r²SCAN's route, each in some orientation and sense": [10, 10, 9, 6, 4, 2, 4, 6, 9], "limiting hop": {"r²SCAN": 10, "PBEsol": 10, "RPBE": 10}, "migration barrier, eV": {"r²SCAN": 3.78, "PBEsol": 3.68, "RPBE": 3.45, "spread": "0.33 eV, or 9% of their mean size"}, "activation energy, with its formation, eV": {"r²SCAN": 8.79, "PBEsol": 8.87, "RPBE": 8.15, "spread": "0.71 eV, or 8% of their mean size"}, "r²SCAN migration volume": 12.8, "rates": {"r²SCAN unstable mode, i THz": 3.7, "r²SCAN Vineyard prefactor from form 1, in the fixed cell, THz": 39.0, "prefactor with thermal expansion, as used, THz": 920.0, "log10 of the passages over one such saddle each way, per second, over the number of defects in the lowest form": {"100 °C": {"r²SCAN": -36.1, "PBEsol": -34.7, "RPBE": -31.7, "spread": 4.4}, "300 °C": {"r²SCAN": -18.3, "PBEsol": -17.4, "RPBE": -15.4, "spread": 2.9}, "400 °C": {"r²SCAN": -13.3, "PBEsol": -12.6, "RPBE": -10.9, "spread": 2.4}}}, "log10 of the defect's own diffusion coefficient at 300 °C, in cm²/s": {"r²SCAN": -32.7, "PBEsol": -32.0, "RPBE": -29.8}, "limiting saddle, in r²SCAN": {"moving atoms": [{"element": "Si", "off the straight line": 0.64, "neighbours": {"Sc": "1 at 2.44, 2 at 2.49, 1 at 2.56, 1 at 2.87", "Si": "1 at 2.56, 1 at 2.63, 1 at 2.98"}, "Bader charge": -1.51, "Bader volume": 25.0}, {"element": "Sc", "off the straight line": 0.45, "neighbours": {"Si": "1 at 2.44, 1 at 2.50, 1 at 2.69, 1 at 2.83, 1 at 2.93", "Sc": "1 at 2.82, 1 at 3.07, 1 at 3.14, 1 at 3.17"}, "Bader charge": 1.19, "Bader volume": 12.7}], "structure": {"elements, in order": "Si46Sc49", "positions": [[-3.9596, 7.299, -2.5039], [6.0002, 10.6926, -8.2799], [6.0273, 9.1283, -10.1512], [7.9569, 15.6063, -8.2245], [7.9556, 13.9977, -10.0756], [7.9832, 5.7335, -8.2471], [8.0042, 4.1165, -10.051], [2.03, 10.6987, -4.5699], [1.9798, 9.093, -6.3788], [2.0422, 10.6819, -0.892], [2.0608, 9.1135, -2.7438], [9.9749, 10.7181, -8.2394], [10.0472, 9.1015, -10.0243], [3.9935, 15.6698, -4.5682], [4.0031, 14.0201, -6.4187], [4.0167, 14.211, -2.6625], [3.9934, 5.7668, -8.2879], [3.9938, 4.2734, -10.1744], [1.9538, 10.7384, -8.1547], [1.8181, 9.13, -9.9061], [3.9959, 5.7449, -4.5879], [3.9935, 4.1595, -6.4172], [4.0022, 5.73, -0.903], [3.9822, 4.1719, -2.7454], [4.0033, 15.6153, -8.2301], [4.0043, 14.014, -10.0774], [5.9969, 10.695, -4.5741], [5.9993, 9.0952, -6.4101], [5.9861, 10.6806, -0.8992], [5.997, 9.1047, -2.7371], [5.9805, 0.8118, -8.2132], [13.9626, 9.0947, -10.0451], [0.0844, 5.7159, -4.6248], [7.9905, 14.0064, -6.4218], [0.0622, 5.6614, -0.8801], [0.0642, 4.113, -2.762], [-0.0626, 15.6165, -4.6219], [7.9701, 4.1335, -6.4198], [-0.0279, 15.6056, -0.884], [-0.0372, 14.0338, -2.7557], [9.9453, 10.6541, -4.5733], [9.9425, 9.0936, -6.441], [-6.0269, 10.6345, -0.8597], [2.031, 18.9007, -2.7182], [-2.0213, 10.6415, -4.4293], [-1.9867, 9.1217, -6.3484], [-2.0142, 13.3888, -0.9409], [-1.7014, 6.2799, -2.7859], [5.9804, 13.439, -8.2484], [6.0065, 6.3394, -10.1139], [-0.0759, 8.5064, -8.1495], [7.9787, 11.226, -10.1226], [7.9697, 8.5087, -8.2662], [7.9432, 1.3796, -10.031], [2.0438, 13.4902, -4.5493], [2.0173, 6.3177, -6.4466], [1.9883, 13.4482, -0.9165], [2.0226, 6.319, -2.7475], [10.0126, 13.4739, -8.2793], [10.0126, 6.3029, -10.0448], [3.9623, 18.4666, -4.7168], [4.0163, 11.2602, -6.4239], [-4.2525, 8.4829, -0.3954], [4.0145, 11.3126, -2.741], [3.991, 8.5286, -8.2289], [11.9979, 11.2976, -10.0428], [2.0053, 13.4612, -8.2285], [9.9134, 16.2038, -10.0092], [4.0147, 8.5228, -4.586], [3.9937, 1.3948, -6.3927], [4.0134, 8.5123, -0.9001], [-4.1442, 11.3385, -2.7523], [12.002, 8.5168, -8.2012], [3.9725, 11.2399, -10.0543], [5.9646, 13.4888, -4.5482], [5.969, 6.3226, -6.4392], [-1.9599, 3.5539, -0.9159], [5.9812, 6.3128, -2.742], [5.9471, 3.5879, -8.2792], [5.9799, 16.1965, -10.0598], [0.0041, 8.5411, -4.4961], [7.9704, 11.2602, -6.4227], [0.237, 8.395, -0.8208], [7.9846, 11.2661, -2.73], [7.9749, 8.5082, -4.5649], [-0.0416, 11.2787, -6.3363], [-0.0164, 18.3882, -0.893], [0.1119, 11.3223, -2.7588], [2.025, 3.5487, -4.6011], [1.9966, 16.2016, -6.4028], [2.0145, 3.524, -0.8991], [1.7733, 16.1655, -2.7947], [5.9576, 3.5453, -4.5693], [5.9904, 16.2041, -6.3818], [-2.1211, 9.4407, -1.9733]]}}}, "along c": {"the hops in one period of r²SCAN's route, each in some orientation and sense": [4, 2, 4, 4, 2, 4], "limiting hop": {"r²SCAN": 4, "PBEsol": 4, "RPBE": 4}, "migration barrier, eV": {"r²SCAN": 1.95, "PBEsol": 1.85, "RPBE": 1.74, "spread": "0.21 eV, or 11% of their mean size"}, "form 1 isn't on this route, whose barrier from its own lowest form is, in eV": {"r²SCAN": 0.85, "PBEsol": 0.75, "RPBE": 0.75}, "activation energy, with its formation, eV": {"r²SCAN": 6.97, "PBEsol": 7.04, "RPBE": 6.44, "spread": "0.59 eV, or 9% of their mean size"}, "r²SCAN migration volume": 5.4, "rates": {"r²SCAN unstable mode, i THz": 3.9, "r²SCAN Vineyard prefactor from form 1, in the fixed cell, THz": 25.0, "prefactor with thermal expansion, as used, THz": 96.0, "log10 of the passages over one such saddle each way, per second, over the number of defects in the lowest form": {"100 °C": {"r²SCAN": -12.4, "PBEsol": -11.0, "RPBE": -9.5, "spread": 2.9}, "300 °C": {"r²SCAN": -3.2, "PBEsol": -2.3, "RPBE": -1.3, "spread": 1.9}, "400 °C": {"r²SCAN": -0.6, "PBEsol": 0.1, "RPBE": 0.9, "spread": 1.5}}}, "log10 of the defect's own diffusion coefficient at 300 °C, in cm²/s": {"r²SCAN": -18.6, "PBEsol": -17.6, "RPBE": -16.8}, "limiting saddle, in r²SCAN": {"moving atoms": [{"element": "Si", "off the straight line": 0.09, "neighbours": {"Si": "1 at 2.64, 1 at 2.84", "Sc": "2 at 2.65, 1 at 2.70, 1 at 2.73"}, "Bader charge": -1.49, "Bader volume": 29.6}], "structure": {"elements, in order": "Si46Sc49", "positions": [[-1.9973, 9.0606, -2.782], [5.9751, 10.6847, -8.2672], [5.9759, 9.0904, -10.0535], [8.0425, 15.6523, -8.2218], [8.0274, 14.0926, -10.0646], [7.9219, 5.728, -8.2008], [7.9489, 4.1553, -10.0678], [2.0426, 10.6652, -4.6077], [2.0057, 9.072, -6.4141], [1.9682, 10.6725, -0.912], [2.0169, 9.0676, -2.7421], [10.006, 10.6884, -8.2003], [9.981, 9.1133, -10.0505], [3.9975, 15.6185, -4.62], [3.9984, 14.0279, -6.4989], [4.0008, 15.637, -0.9233], [3.9942, 14.0367, -2.7638], [3.995, 5.7249, -8.2157], [3.9921, 4.1535, -10.0749], [1.9761, 10.7022, -8.2221], [2.0021, 9.1148, -10.0653], [3.9773, 5.7439, -4.5194], [3.9956, 4.133, -6.3797], [3.9775, 4.21, -2.6477], [3.9803, 15.6145, -8.379], [3.9484, 14.9965, -10.9477], [5.9757, 10.6813, -4.5692], [5.9751, 9.0882, -6.3797], [5.9754, 10.6797, -0.9131], [5.9715, 9.0804, -2.7193], [5.9899, 0.8072, -8.2373], [13.9717, 9.1241, -10.0753], [-0.0138, 5.7214, -4.5999], [7.9779, 14.0217, -6.4295], [-0.045, 5.7423, -0.9232], [-0.0384, 4.1377, -2.7593], [0.0239, 15.6431, -4.5877], [7.9665, 4.1268, -6.3897], [0.0617, 15.6697, -0.9299], [0.0484, 14.0662, -2.7682], [9.9351, 10.6761, -4.6097], [9.9672, 9.0659, -6.4097], [-5.9554, 10.6858, -0.9233], [1.9887, 18.9858, -2.7671], [-1.986, 10.661, -4.5585], [-1.9855, 9.0806, -6.4401], [-1.9333, 13.7043, -0.9285], [-2.0125, 6.3022, -2.7855], [5.9661, 13.4864, -8.3763], [5.9662, 6.3204, -10.0543], [0.0124, 8.5297, -8.2424], [8.0779, 11.3115, -9.9473], [7.9543, 8.5047, -8.2082], [7.988, 1.3893, -10.0786], [2.0229, 13.4564, -4.6138], [2.0169, 6.3076, -6.3756], [2.0061, 13.4506, -0.9221], [1.9759, 6.2988, -2.7198], [10.0005, 13.4604, -8.2294], [9.8137, 6.39, -10.0073], [3.9959, 18.3845, -4.6146], [4.0051, 11.269, -6.4454], [-3.9998, 8.5249, -0.9231], [3.9816, 11.255, -2.7343], [3.9978, 8.5033, -8.2202], [11.9644, 11.2631, -10.0732], [1.9787, 13.4911, -8.2669], [10.0179, 16.2428, -10.0658], [3.9984, 8.4979, -4.5555], [4.006, 1.3641, -6.3855], [3.9858, 8.4488, -0.8734], [-4.085, 11.2888, -2.8756], [11.9807, 8.5237, -8.2277], [3.9065, 11.3229, -9.9871], [5.967, 13.4495, -4.6176], [5.9623, 6.3025, -6.3422], [-2.0168, 3.5568, -0.9194], [6.0011, 6.3211, -2.7583], [5.9677, 3.5606, -8.2237], [6.1198, 16.296, -10.0145], [0.0058, 8.4884, -4.6012], [7.9538, 11.2591, -6.4311], [0.0066, 8.5077, -0.9141], [7.9756, 11.2602, -2.7424], [7.9645, 8.5127, -4.5707], [-0.0025, 11.2564, -6.396], [0.0138, 18.4142, -0.9143], [0.1183, 11.2853, -2.8793], [2.0056, 3.5679, -4.5415], [2.0173, 16.1963, -6.4585], [1.9247, 3.5504, -0.9406], [2.034, 16.2267, -2.7795], [5.9651, 3.5496, -4.4729], [5.9668, 16.1937, -6.4883], [-1.9696, 10.9083, -0.938]]}}}}, "for reference, copper's vacancy, calculated alike": {"migration barrier, eV": {"r²SCAN": 0.81, "PBEsol": 0.82, "RPBE": 0.69}, "activation energy, with its formation, eV": {"r²SCAN": 1.96, "PBEsol": 2.07, "RPBE": 1.68}}, "doubts": ["Some of these results are doubtful; see the notes after them."], "notes_on_the_results": {"doubts": ["The search found other magnetic states, lower by up to 0.05 eV in r²SCAN. Their energies are used, but their structures weren't relaxed again. r²SCAN tends to overstate metals' magnetism."]}, "run_times": ["r²SCAN relaxation of the crystal, and its stresses in each functional, in our DFT code (4 atoms): 109 s on 16 vCPUs (AMD EPYC).", "r²SCAN relaxation in our DFT code, 8 runs (95 to 96 atoms): 16 to 110 s each on 16 vCPUs (AMD EPYC).", "r²SCAN single point, with a search for lower electronic states, in our DFT code (96 atoms): 247 s on 16 vCPUs (AMD EPYC).", "PBEsol single point, with a search for lower electronic states, in our DFT code (96 atoms): 124 s on 16 vCPUs (AMD EPYC).", "RPBE single point, with a search for lower electronic states, in our DFT code (96 atoms): 126 s on 16 vCPUs (AMD EPYC).", "r²SCAN vibrations in our DFT code, 6 runs (95 to 96 atoms): 11 to 393 s each on one H200.", "search for forms and paths on a learned potential (95 atoms): 2,045 s on 16 vCPUs (AMD EPYC).", "r²SCAN single points on proposed structures in our DFT code, 5 runs (95 atoms): 90 to 198 s each on 16 vCPUs (AMD EPYC).", "r²SCAN climbing-image elastic band in our DFT code, 13 runs (95 atoms): 16 to 32 s each on one H200.", "r²SCAN relaxation in our DFT code, 3 runs (95 atoms): 8 to 10 s each on one H200.", "r²SCAN single point, with a search for lower electronic states, in our DFT code, 19 runs (95 atoms): 17 to 56 s each on one H200.", "PBEsol single point, with a search for lower electronic states, in our DFT code, 19 runs (95 atoms): 11 to 24 s each on one H200.", "RPBE single point, with a search for lower electronic states, in our DFT code, 19 runs (95 atoms): 12 to 26 s each on one H200."]}